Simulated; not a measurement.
{"material": "I-42m Cu₂CdSiTe₄(001) on Fm-3m CaTe(100)", "family": "junctions of semiconductors and insulators", "design": {"substrate": "CaTe", "film": "Cu2CdSiTe4", "fit": 1}, "method": "One abrupt interface between two stoichiometric slabs in vacuum, at 0 K, with the film strained to the substrate. Indices are on the axes of each space group's standard setting. Each crystal was relaxed beforehand in r²SCAN+rVV10 in VASP. The learned potential PET-MAD ranked its faces and endings, and with D3 chose the arrangement, and but for magnetic metals and some other magnets set the film's thinning and inner displacements and each slab's far face, which DFT holds as they are. r²SCAN+rVV10 in our DFT code (PAW, 480 eV, dipole correction) relaxed up to 6 Å on each side of the interface, and the same atoms of each slab alone, for up to three pairs of endings. The values are those of the pair with the highest work of separation less the cost of its two cuts, which is the potential's less what the bare slabs gain in DFT. Band edges are those of the unstrained bulk crystals in HSE06, plus any spin–orbit shift from r²SCAN in VASP, lined up by the atoms' potentials in each slab's middle, and followed to the interface along any field there.", "check_against_measurements": {"summary": "The valence offsets were compared with published measurements on 103 pairs, whatever face was measured, and the conduction offsets on 40, many of them derived from measured gaps. They were 0.91 and 0.93 eV off (root mean square). Half of the valence offsets were within 0.38 eV, but 19 missed by over 1 eV, and the worst by 3.9 eV. Sorted afterwards, those with a face that is said to be made neutral by a partly filled plane, or with a warning of a field, did no better than predicting no change, and those with a gap of over 6 eV were about 1.2 eV off. The work and the dipole are unchecked. About a fifth of the library was added after this comparison: most of its magnets, ordered alloys and semimetals, every crystal of over 24 atoms, and those with Pr, Nd or a noble gas.", "properties": {"valence offset": {"bar": "missed, with a mean error in a change of 0.92 eV, against a bar of 0.35 and 1.76 for predicting no change", "least_change_taken_as_resolved": "0.95 eV"}, "conduction offset": {"bar": "missed, with a mean error in a change of 0.70 eV, against a bar of 0.35 and 1.42 for predicting no change", "least_change_taken_as_resolved": "0.95 eV"}}}, "warnings": ["Nothing tests how far the two crystals would react in time, or whether this interface could be grown. Other faces, endings or oxygen contents can give very different values."], "caution": "Some of these results are doubtful; see the notes after them.", "substrate": {"formula": "CaTe", "space_group": "Fm-3m", "lattice_lengths_A": [6.36, 6.36, 6.36], "face": "(100)", "cells_in_the_ending": 1, "outer_planes_before_relaxing": "CaTe, CaTe at 3.2 Å", "on_the_relaxed_bare_face": "each element's outermost atom lies at a depth of 0.0 Å for Te and 0.2 Å for Ca", "hse06_gap_eV": 2.02, "r2scan_rvv10_gap_without_spin_orbit_coupling_eV": 1.9, "spin_orbit_coupling_included": true, "bare_ionisation_energy_eV": 4.66, "bare_electron_affinity_eV": 2.64}, "film": {"formula": "Cu2CdSiTe4", "space_group": "I-42m", "lattice_lengths_A": [6.119, 6.119, 11.788], "face": "(001)", "cells_in_the_ending": 1, "outer_planes_before_relaxing": "Cu, Te₂ at 1.4 Å, CdSi at 2.9 Å (the cut goes through a plane of Cu₂, and leaves it partly filled, with Cu)", "on_the_relaxed_bare_face": "each element's outermost atom lies at a depth of 0.0 Å for Te, 0.0 Å for Cu, 1.5 Å for Cd and 1.6 Å for Si", "note": "The lattice lengths are the unstrained crystal's, and the bare levels the strained film's.", "hse06_gap_eV": 1.14, "r2scan_rvv10_gap_without_spin_orbit_coupling_eV": 0.75, "spin_orbit_coupling_included": true, "bare_ionisation_energy_eV": 4.93, "bare_electron_affinity_eV": 3.79}, "fit": "1 cell of Cu₂CdSiTe₄(001) on 2 of CaTe(100), with [100] along [001], in 40.4 Å² and 56 atoms; the film is strained by +3.9% and +3.9% in the plane and −5.5% along its normal", "values": {"valence_offset_eV": 0.37, "conduction_offset_eV": -0.52, "work_of_separation_J_per_m2": 0.61, "shortest_distance_across_A": 2.77, "interface_dipole_eV": 0.64, "alignment": "straddling (type I), with the lower conduction edge in Cu₂CdSiTe₄ and the higher valence edge in Cu₂CdSiTe₄"}, "standard_errors": {}, "definitions": {"valence_offset_eV": "The film's valence edge less the substrate's.", "conduction_offset_eV": "The film's conduction edge less the substrate's.", "work_of_separation_J_per_m2": "The energy to part the interface into two relaxed slabs, with the film still strained.", "shortest_distance_across_A": "The shortest distance between an atom of the substrate and one of the film.", "interface_dipole_eV": "How far joining raises the film's levels against the substrate's, from where a common vacuum level puts them."}, "search": ["the learned potential PET-MAD, with D3's dispersion, relaxed 32 placings, and has a work of separation of 0.60 J/m² for this one", "CaTe ends, before relaxing and in one cell of its face, in CaTe, CaTe at 3.2 Å", "Cu₂CdSiTe₄ ends, before relaxing and in one cell of its face, in Cu, Te₂ at 1.4 Å, CdSi at 2.9 Å (the cut goes through a plane of Cu₂, and leaves it partly filled, with Cu)"], "other_endings": [], "bonding": "shortest distance across 2.77 Å (Cu–Te, the film's atom first); contacts within 1.17 times their covalent radii and 0.7 Å of both atoms' shortest: Cu–Te 4.9 per nm² at 2.77 Å, Cu–Ca 4.9 per nm² at 3.08 Å, Te–Ca 4.9 per nm² at 3.16 Å", "structure": {"cell_A": [[4.497, 4.497, 0.0], [-4.497, 4.497, 0.0], [0.0, 0.0, 51.84]], "symbols": "Ca Te Ca Te Ca Te Ca Te Ca Te Ca Te Ca Te Ca Te Ca Te Ca Te Ca Te Ca Te Cu Te Te Cd Si Te Te Cu Cu Te Te Cd Si Te Te Cu Cu Te Te Cd Si Te Te Cu Cu Te Te Cd Si Te Te Cu", "substrate_atoms": 24, "positions_from_the_learned_potential_A": [[-2.24, 6.74, 6.73], [-4.49, 4.5, 6.57], [-4.49, 4.5, 9.77], [-2.25, 6.75, 9.82], [2.25, 2.25, 12.98], [0.0, 0.0, 12.98], [0.0, 0.0, 16.16], [2.25, 2.25, 16.16], [2.19, 2.26, 19.36], [0.02, 8.94, 19.3], [0.06, 8.83, 22.42], [2.11, 2.29, 22.57], [-2.24, 2.25, 6.73], [0.0, 4.5, 6.57], [0.01, 4.5, 9.77], [-2.25, 2.25, 9.82], [-2.25, 2.25, 12.98], [0.0, 4.5, 12.98], [0.0, 4.5, 16.16], [-2.25, 2.25, 16.16], [-2.19, 2.22, 19.36], [-0.02, 4.54, 19.3], [-0.06, 4.63, 22.42], [-2.12, 2.18, 22.57], [0.01, 6.71, 45.22], [2.09, 2.46, 45.27], [2.43, 6.47, 45.27], [-2.24, 4.46, 43.77], [2.25, 4.46, 43.71], [0.2, 4.48, 42.19], [4.31, 4.46, 42.19], [-0.0, 2.22, 40.93], [0.0, 6.72, 40.93], [-2.25, 2.41, 39.67], [-2.25, 6.51, 39.68], [2.25, 4.46, 38.15], [-2.24, 4.46, 38.15], [-4.29, 4.47, 36.62], [-0.19, 4.47, 36.62], [-0.0, 6.72, 35.36], [0.0, 2.22, 35.37], [2.25, 2.41, 34.11], [2.25, 6.51, 34.11], [-2.24, 4.46, 32.58], [2.25, 4.46, 32.58], [0.2, 4.47, 31.05], [4.31, 4.47, 31.06], [-0.0, 2.22, 29.8], [0.0, 6.72, 29.8], [-2.25, 2.44, 28.54], [-2.25, 6.5, 28.55], [2.25, 4.47, 27.08], [-2.25, 4.47, 26.98], [-4.34, 4.44, 25.55], [-0.15, 4.51, 25.55], [-0.01, 2.23, 24.36]], "relaxed_positions_A": [[-2.24, 6.74, 6.73], [-4.49, 4.5, 6.57], [-4.49, 4.5, 9.77], [-2.25, 6.75, 9.82], [2.25, 2.25, 12.98], [0.0, 0.0, 12.98], [0.0, 0.0, 16.16], [2.25, 2.25, 16.16], [2.19, 2.26, 19.35], [0.01, 8.94, 19.3], [0.05, 8.85, 22.4], [2.12, 2.29, 22.58], [-2.24, 2.25, 6.73], [0.0, 4.5, 6.57], [0.01, 4.5, 9.77], [-2.25, 2.25, 9.82], [-2.25, 2.25, 12.98], [0.0, 4.5, 12.98], [0.0, 4.5, 16.16], [-2.25, 2.25, 16.16], [-2.2, 2.23, 19.35], [-0.01, 4.54, 19.3], [-0.06, 4.61, 22.4], [-2.12, 2.18, 22.58], [0.01, 6.72, 45.25], [2.09, 2.47, 45.31], [2.43, 6.47, 45.3], [-2.25, 4.47, 43.81], [2.25, 4.47, 43.74], [0.19, 4.49, 42.22], [4.31, 4.47, 42.22], [-0.0, 2.23, 40.97], [-0.0, 6.72, 40.97], [-2.25, 2.42, 39.71], [-2.25, 6.52, 39.72], [2.25, 4.47, 38.19], [-2.25, 4.47, 38.19], [-4.3, 4.47, 36.66], [-0.19, 4.48, 36.66], [-0.0, 6.72, 35.4], [-0.0, 2.23, 35.4], [2.25, 2.42, 34.14], [2.24, 6.52, 34.15], [-2.24, 4.47, 32.62], [2.25, 4.47, 32.62], [0.2, 4.47, 31.09], [4.3, 4.48, 31.09], [-0.0, 2.23, 29.83], [-0.0, 6.72, 29.83], [-2.25, 2.44, 28.57], [-2.25, 6.5, 28.57], [2.25, 4.47, 27.11], [-2.25, 4.48, 27.0], [-4.35, 4.46, 25.56], [-0.15, 4.5, 25.56], [-0.0, 2.23, 24.36]], "largest_force_eV_per_A": 0.018}, "notes_on_the_results": {"known_limit": "Our DFT code often warns that a k-mesh, which is shifted off Γ, lacks the crystal's symmetry. For 107 bulk crystals with that warning, the HSE06 gaps were within 0.1 eV of VASP's. Its effect on the slabs is untested. ", "warnings": ["Cu₂CdSiTe₄'s bare levels, and so the dipole, are those of its partly filled plane, and may be far from a real surface's. So may the line-up, where the crystals hardly bond.", "Alone, the slab of Cu₂CdSiTe₄ has rearranged, moving an atom of Cu by 1.2 Å. Its bare levels are that slab's, and the work is measured against it."]}, "run_times": ["structure search with the learned potential PET-MAD and D3 (56 atoms): 133 s on 16 vCPUs (AMD EPYC).", "r²SCAN+rVV10 potentials and edges of a bulk crystal in our DFT code, 2 runs (2 to 8 atoms): 4 to 8 s each on 16 vCPUs (AMD EPYC).", "HSE06 band edges of a bulk crystal in our DFT code, 2 runs (2 to 8 atoms): 4 to 15 s each on 16 vCPUs (AMD EPYC).", "r²SCAN+rVV10 relaxation of a slab in our DFT code, 3 runs (24 to 56 atoms): 33 to 152 s each on 16 vCPUs (AMD EPYC).", "r²SCAN+rVV10 single point of a slab in our DFT code, 3 runs (24 to 56 atoms): 15 to 66 s each on 16 vCPUs (AMD EPYC)."]}